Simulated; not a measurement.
{"subject": "a clean grain boundary", "material": "IrAl (CsCl type)", "boundary": "Σ33 (714)[11-2] symmetric tilt boundary", "method": "Plane-wave PAW DFT in our DFT code, at 0 K, without vibrations or spin–orbit coupling. The cell is a periodic bicrystal of 136 atoms, with two equivalent boundaries about 13 Å apart. r²SCAN relaxed its atoms (to 0.01 eV/Å, from a shaken start in place of the program's test for saddles) and its third vector, with the other two held at r²SCAN's bulk lattice. The boundary's energy is the bicrystal's excess over the perfect crystal, on the same k-points in the plane. The work of separation is the energy to part one boundary into two faces in the same repeat, so it has no plastic work and no larger reconstruction. The faces are as the cut leaves them, and may keep part of the boundary. r²SCAN relaxed the faces on a coarser mesh, and their energy is on the bicrystal's. The values in PBEsol and RPBE are single points on r²SCAN's structures, scaled evenly to each method's own bulk volume. The bicrystal's mesh has 48 k-points, a Gaussian smearing of 0.15 eV is extrapolated to none, and the smooth cutoff's middle is 570 eV in r²SCAN, 450 eV in PBEsol and 450 eV in RPBE. The search for lower electronic states was on for these energies.", "search": "Potentials only proposed the structures. 461 trials, many with annealing, varied the grains' slide and the boundary's number of atoms, in one coincidence cell alone, at the crystal's own composition. Most ran on the learned potential NEP89, and the learned potential PET-MAD ranked the best. The first two searches, which were independent, ended on the same energy. r²SCAN relaxed 3 candidates, and this is the lowest that ended soundly, or the simplest within 0.003 J/m² plus 0.7% of it. The cut is the weakest that the potential found among 99 flat and wavy ones.", "lab_check": "Our energies of conducting compounds' boundaries have no lab check, as we found no usable measurement.", "our_tests": "These are of samples from all our crystals. Of 62 boundaries searched again, about three times as long and from other seeds, 4 fell by 3 to 5% in energy and no other by over 1%. In 30, grains 1.7 times as thick changed the energy by 1.3% on average (at most 6.5%), and the excess volume by 0.03 Å (10% of its mean). Relaxing 13 again, with no symmetry and the program's own tolerances and test for saddles, left 12 within 0.5%, while one grain of the other transformed. On six, VASP's r²SCAN was within 3% of our DFT code's in the work of separation, and in the energy within 4%, or 0.003 J/m² for a twin of 0.02.", "doubts": ["Its work of separation is an upper bound, as a larger repeat or a further search may find a weaker cut."], "geometry": {"relation": "The upper grain is the lower one turned by 180° about the boundary's normal.", "disorientation_deg": 33.6, "lower_grain's_directions": {"x": "[11-2]", "y": "[-131]"}, "r²SCAN_lattice_constants_A": [2.994, 2.994, 2.994], "in_series": ["symmetric tilt about [11-2], at 117.0° (the tilt angle, which is 0° on (1-10))"]}, "boundary_energy_J_m2": {"r²SCAN": 1.593, "PBEsol": 1.542, "RPBE": 1.338}, "work_of_separation_J_m2": {"r²SCAN": 3.21, "PBEsol": 3.42, "RPBE": 2.65}, "agreement": "The methods agree on the sign of the boundary's energy, and span 16% of r²SCAN's value. The methods agree on the sign of the work of separation, and span 24% of r²SCAN's value.", "r²SCAN_form": {"about": "A bond joins unlike atoms within 3.24 Å, so any between like atoms go uncounted. An atom is disturbed if its nearest shells, of twelve or more atoms, lie, as a root mean square, over a tenth of the shortest bond from their places in either grain. A hole's radius is the distance from its middle to the nearest nucleus. Counts are for one boundary.", "excess_volume_A3_per_A2": 0.5, "repeat_in_coincidence_cells": 1, "repeat's_area_A2": 72.8, "the_boundary's_plane_is": "no mirror or glide plane", "disturbed_atoms_per_nm2": 38.5, "net_bonds_missing_per_nm2": 15.1, "bonds_cut_in_separation_per_nm2": 23.4, "shortest_distances_A": {"bicrystal": {"Al–Al": 2.61, "Al–Ir": 2.4, "Ir–Ir": 2.61}, "bulk": {"Al–Al": 2.99, "Al–Ir": 2.59, "Ir–Ir": 2.99}}, "roomiest_hole's_radius_A": {"bicrystal": 2.22, "bulk": 1.67}}, "r²SCAN_sites": {"about": "The 12 most disturbed of the boundary's unlike sites, and then the bulk's.", "columns": ["element", "height_over_the_boundary_A", "in_each_repeat", "bonds", "shortest_bond_A", "mean_bond_A", "voronoi_volume_A3", "bader_charge_e"], "rows": [["Al", -0.27, 1, 6, 2.4, 2.51, 13.6, 2.22], ["Ir", -0.27, 1, 6, 2.4, 2.49, 13.4, -2.56], ["Al", 0.97, 1, 6, 2.5, 2.67, 15.0, 2.06], ["Al", -0.5, 1, 8, 2.65, 2.81, 17.4, 2.07], ["Ir", -0.29, 1, 7, 2.57, 2.62, 14.9, -2.29], ["Al", -0.26, 1, 7, 2.56, 2.68, 15.5, 2.14], ["Ir", 0.95, 1, 6, 2.48, 2.59, 14.5, -2.1], ["Al", -0.33, 1, 9, 2.61, 2.8, 16.0, 2.13], ["Ir", -0.63, 1, 8, 2.55, 2.69, 15.4, -2.58], ["Ir", -1.01, 1, 8, 2.51, 2.71, 15.8, -2.27], ["Al", 1.03, 1, 7, 2.52, 2.69, 15.7, 2.1], ["Ir", -1.64, 1, 6, 2.45, 2.59, 14.2, -1.79], ["Ir", "bulk", null, 8, 2.59, 2.59, 13.4, -2.33], ["Al", "bulk", null, 8, 2.59, 2.59, 13.4, 2.33]]}, "r²SCAN_other_forms": [{"repeat_in_coincidence_cells": 1, "boundary_energy_J_m2": 1.723, "excess_volume_A3_per_A2": 0.53}, {"repeat_in_coincidence_cells": 1, "boundary_energy_J_m2": 1.802, "excess_volume_A3_per_A2": 0.53}], "r²SCAN_structure": {"about": "The relaxed bicrystal, in Cartesian Å. One boundary lies at z = 13.03, and the other at about 0.", "cell": [[7.333, 0.0, 0.0], [0.0, 9.929, 0.0], [0.0, 0.0, 26.051]], "atoms": ["Ir 0.50 0.44 0.95", "Al 0.37 5.46 0.97", "Al 1.46 8.01 1.03", "Ir 1.68 3.19 1.19", "Al 2.92 0.99 1.66", "Ir 2.84 5.94 1.73", "Al 4.20 3.61 1.93", "Ir 4.11 8.50 2.04", "Al 5.35 6.31 2.22", "Ir 5.36 1.33 2.30", "Al 6.52 8.96 2.56", "Ir 6.56 4.08 2.71", "Al 0.44 1.82 3.02", "Ir 0.42 6.79 3.12", "Al 1.68 4.50 3.42", "Ir 1.64 9.48 3.48", "Ir 2.90 2.27 3.82", "Al 2.90 7.25 3.86", "Al 4.14 9.92 4.12", "Ir 4.14 4.95 4.19", "Al 5.36 2.67 4.50", "Ir 5.36 7.65 4.57", "Al 6.58 5.39 4.89", "Ir 6.56 0.43 4.91", "Ir 0.48 3.13 5.29", "Al 0.47 8.12 5.30", "Al 1.69 0.88 5.64", "Ir 1.70 5.85 5.67", "Al 2.92 3.60 6.03", "Ir 2.92 8.56 6.05", "Ir 4.13 1.33 6.36", "Al 4.15 6.29 6.39", "Al 5.37 9.00 6.74", "Ir 5.38 4.03 6.75", "Al 6.59 1.76 7.09", "Ir 6.61 6.74 7.12", "Ir 0.50 9.45 7.50", "Al 0.50 4.50 7.51", "Ir 1.70 2.22 7.87", "Al 1.73 7.20 7.91", "Ir 2.93 4.93 8.23", "Al 2.92 9.89 8.29", "Al 4.13 2.64 8.57", "Ir 4.18 7.62 8.59", "Ir 5.39 0.41 8.90", "Al 5.39 5.40 8.97", "Ir 6.60 3.11 9.27", "Al 6.64 8.07 9.34", "Ir 0.52 5.83 9.70", "Al 0.53 0.88 9.77", "Ir 1.74 8.52 10.12", "Al 1.69 3.55 10.19", "Ir 2.94 1.32 10.44", "Al 2.91 6.28 10.52", "Ir 4.16 3.99 10.71", "Al 4.19 8.92 10.78", "Al 5.46 1.82 11.15", "Ir 5.45 6.72 11.17", "Ir 6.62 9.41 11.38", "Al 6.61 4.43 11.40", "Ir 0.46 2.15 12.02", "Ir 1.58 4.90 12.40", "Al 0.42 7.30 12.53", "Al 1.75 9.87 12.69", "Ir 3.07 7.61 12.73", "Ir 4.32 0.42 12.75", "Al 4.16 5.29 12.76", "Al 3.05 2.65 12.76", "Ir 6.84 9.49 13.98", "Al 6.96 4.47 14.00", "Al 5.87 1.92 14.06", "Ir 5.65 6.74 14.21", "Al 4.41 8.94 14.69", "Ir 4.50 3.99 14.75", "Al 3.13 6.32 14.96", "Ir 3.22 1.43 15.07", "Al 1.98 3.62 15.25", "Ir 1.97 8.59 15.32", "Al 0.81 0.97 15.58", "Ir 0.77 5.85 15.74", "Al 6.89 8.11 16.04", "Ir 6.91 3.13 16.15", "Al 5.65 5.43 16.45", "Ir 5.69 0.45 16.51", "Ir 4.44 7.66 16.85", "Al 4.44 2.68 16.88", "Al 3.20 0.01 17.15", "Ir 3.19 4.98 17.21", "Al 1.97 7.25 17.52", "Ir 1.98 2.27 17.60", "Al 0.75 4.54 17.92", "Ir 0.77 9.50 17.93", "Ir 6.86 6.79 18.31", "Al 6.86 1.81 18.32", "Al 5.65 9.05 18.67", "Ir 5.63 4.08 18.70", "Al 4.41 6.33 19.05", "Ir 4.41 1.37 19.07", "Ir 3.21 8.60 19.39", "Al 3.19 3.64 19.41", "Al 1.96 0.93 19.77", "Ir 1.96 5.90 19.77", "Al 0.74 8.17 20.11", "Ir 0.73 3.19 20.15", "Ir 6.84 0.48 20.52", "Al 6.83 5.43 20.54", "Ir 5.64 7.70 20.89", "Al 5.61 2.73 20.93", "Ir 4.40 5.00 21.25", "Al 4.41 0.04 21.31", "Al 3.20 7.29 21.59", "Ir 3.16 2.31 21.61", "Ir 1.95 9.51 21.93", "Al 1.95 4.53 22.00", "Ir 0.73 6.82 22.29", "Al 0.69 1.86 22.36", "Ir 6.81 4.10 22.73", "Al 6.81 9.05 22.80", "Ir 5.59 1.41 23.15", "Al 5.64 6.38 23.22", "Ir 4.39 8.61 23.47", "Al 4.42 3.65 23.54", "Ir 3.17 5.94 23.74", "Al 3.15 1.00 23.81", "Al 1.87 8.11 24.18", "Ir 1.88 3.21 24.20", "Ir 0.71 0.51 24.41", "Al 0.72 5.50 24.43", "Ir 6.87 7.78 25.04", "Ir 5.75 5.03 25.42", "Al 6.92 2.63 25.55", "Al 5.58 0.05 25.72", "Ir 4.27 2.32 25.76", "Al 3.17 4.64 25.78", "Ir 3.01 9.50 25.78", "Al 4.28 7.28 25.79"]}, "run_times": ["search for the boundary's low forms, on the learned potential NEP89 (in LAMMPS) and the learned potential PET-MAD, 2 runs: 484 to 509 s each on 16 vCPUs (AMD EPYC).", "r²SCAN relaxation of the bulk, in our DFT code (2 atoms): 16 s on 16 vCPUs (AMD EPYC).", "r²SCAN relaxation of one form of the boundary, with single points of it and of the perfect crystal, in our DFT code, 3 runs (132 to 136 atoms): 271 to 587 s each on 32 vCPUs (AMD EPYC).", "r²SCAN single points of the bicrystal and the perfect crystal, in our DFT code, 3 runs (132 to 136 atoms): 1,123 to 2,052 s each on 32 vCPUs (AMD EPYC, Intel Xeon).", "search for the weakest cut, on the learned potential PET-MAD (136 atoms): 77 s on 16 vCPUs (AMD EPYC).", "r²SCAN relaxation and single point of the cleaved cell, in our DFT code (136 atoms): 1,060 s on 32 vCPUs (AMD EPYC).", "PBEsol relaxation of the bulk, in our DFT code (2 atoms): 14 s on 16 vCPUs (AMD EPYC).", "PBEsol single points of the bicrystal and the perfect crystal, in our DFT code (136 atoms): 626 s on 32 vCPUs (Intel Xeon).", "PBEsol single point of the cleaved cell, in our DFT code (136 atoms): 307 s on 32 vCPUs (AMD EPYC).", "RPBE relaxation of the bulk, in our DFT code (2 atoms): 12 s on 16 vCPUs (AMD EPYC).", "RPBE single points of the bicrystal and the perfect crystal, in our DFT code (136 atoms): 449 s on 32 vCPUs (AMD EPYC).", "RPBE single point of the cleaved cell, in our DFT code (136 atoms): 519 s on 32 vCPUs (Intel Xeon)."]}